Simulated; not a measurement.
{"formula": "Fr3LiF4", "space_group": "C2/m", "property": "relaxed structure and formation energy", "method": {"name": "r²SCAN", "program": "dft", "known_error": "On oxides and halides in our tests, it missed measured formation enthalpies by 0.07 eV per atom and volumes by 1% on average."}, "notes": ["A learned potential took the relaxation's first steps, and DFT finished it. No distortion of lower symmetry was looked for, except any that an order of spins or orbitals brings, so the crystal may be unstable against one.", "The values with spin–orbit coupling rest on a further run, with no atom moved. All the others leave it out.", "The hull is built from a list of measured and predicted phases of these elements, in the same method. Most of those were relaxed by a learned potential and then loosely by DFT, which in a few left the potential's cell as it was.", "A label such as Fr1 counts that element's sites, in the structure's order.", "The formation energy is relative to bcc Fr (a calculated form, as the solid has never been made), bcc Li and F₂ molecules.", "Our list of phases has no other structure of this formula, so none was compared.", "Nearly all the compounds of Fr from which the hull is built are copies of like elements' compounds, so a missing competing phase is likelier than usual.", "Francium has no stable isotope, so this crystal is radioactive.", "The gap of a halide in r²SCAN is typically 25 to 35% too narrow, by our tests.", "With spin–orbit coupling a gap in r²SCAN is usually too narrow, so it needn't be nearer the real one than the gap without."], "values": {"formation_energy_eV_per_atom": -2.85, "energy_above_hull_meV_per_atom": 15, "band_gap_eV": 5.69, "gap_is_direct": false, "least_direct_gap_eV": 5.72, "density_g_per_cm3": 6.54, "volume_Å3_per_atom": 23.85, "magnetic_order": "none", "formation_energy_with_spin_orbit_eV_per_atom": -2.853, "band_gap_with_spin_orbit_eV": 5.52, "least_direct_gap_with_spin_orbit_eV": 5.57, "dimensions_of_bonding": 3, "is_polar": false, "nearest_neighbours_Å": {"Li–F": 1.88, "Fr–F": 2.96}, "neighbours": {"Fr1": "7 F at 2.96 to 3.32 Å", "Fr2": "7 F at 3.00 to 3.17 Å", "Fr3": "6 F at 3.04 to 3.45 Å [FrF₆ octahedron, uneven bonds, angles 83 to 97°; 2 more F at 3.93 Å]", "Li": "4 F (3 at 1.88 and 1 at 1.90 Å) [LiF₄ tetrahedron, angles 97 to 115°]", "F1": "2 Li at 1.88 Å (83° apart) and 4 Fr (2 at 3.17 and 2 at 3.32 Å)", "F2": "6 Fr at 2.96 to 3.12 Å", "F3 and F4": "1 Li at 1.88 to 1.90 Å and 5 Fr at 3.00 to 3.45 Å"}, "shortest_distances_of_other_pairs_Å": {"Li–Li": 2.48, "Fr–Li": 3.58, "Fr–Fr": 3.76}, "lowest_mixture_of_other_formulas": [{"formula": "FrF", "space_group": "Fm-3m", "share_of_atoms": 0.5, "formation_energy_eV_per_atom": -2.761, "structure_is_by_analogy": true}, {"formula": "FrLiF2", "space_group": "C2/c", "share_of_atoms": 0.5, "formation_energy_eV_per_atom": -2.969, "structure_is_by_analogy": true}], "energy_above_that_mixture_meV_per_atom": 15}, "structure": {"cell": {"a": 13.965, "b": 6.169, "c": 9.134, "beta": 104.11}, "sites": [["Fr", "4i", 0.0728, 0, 0.7324], ["Fr", "4i", 0.1916, 0, 0.1484], ["Fr", "4i", 0.3678, 0, 0.6003], ["Li", "4i", 0.421, 0, 0.0397], ["F", "4g", 0, 0.272, 0], ["F", "4i", 0.1447, 0, 0.4528], ["F", "4i", 0.2986, 0, 0.8968], ["F", "4i", 0.413, 0, 0.2449]], "relaxed_in": "r²SCAN", "before_relaxation": {"source": "a guess, made by putting other elements into another crystal's structure, with its cell estimated from like compounds, by learned potentials and a fit to DFT's volumes", "space_group": "C2/m", "cell": {"a": 13.987, "b": 6.192, "c": 9.121, "beta": 103.87}, "sites": [["Fr", "4i", 0.0716, 0, 0.7354], ["Fr", "4i", 0.1908, 0, 0.1485], ["Fr", "4i", 0.3672, 0, 0.5984], ["Li", "4i", 0.4199, 0, 0.0414], ["F", "4g", 0, 0.2671, 0], ["F", "4i", 0.1453, 0, 0.455], ["F", "4i", 0.2953, 0, 0.8966], ["F", "4i", 0.4121, 0, 0.2526]]}}, "notes_on_the_results": {"notes": ["Through its 4 F, Li shares an edge with 1 Li. That count leaves out Fr.", "The relaxed crystal is itself among the listed phases, one built by analogy with a form of Cs₃LiF₄.", "No moments survive from a start with parallel spins.", "The band gap is indirect, from the zone-boundary point k = (1, 0, 0) to Γ. The least direct gap lies at Γ. Here k is in the reciprocal axes of the conventional cell."]}, "run_times": {"relaxation_and_ground_state": ["The learned potential PET-MAD, first guess at the structure, which DFT may not use (16 atoms): 11 s on 4 vCPUs (AMD EPYC).", "r²SCAN single point, 2 runs (16 atoms): 20 s (24 k-points) and 62 s (30 k-points, spin-polarised) on 4 vCPUs (Intel Xeon).", "r²SCAN single point (16 atoms, 108 k-points): 18 s on 16 vCPUs (Intel Xeon).", "r²SCAN relaxation (16 atoms, 30 k-points, 7 steps): 56 s on 16 vCPUs (Intel Xeon).", "r²SCAN single point with band energies (16 atoms, 30 k-points, bands at 79 k-points): 22 s on 16 vCPUs (Intel Xeon).", "r²SCAN single point with band energies (16 atoms, 30 k-points, bands at 20 k-points): 29 s on 4 vCPUs (Intel Xeon).", "r²SCAN+SOC single point with band energies, 2 runs (16 atoms, 24 k-points): 85 s (bands at 11 k-points) and 11 min (with a search for the band edges over many further k-points) on 16 vCPUs (Intel Xeon).", "Together these used 3.7 vCPU-hours."]}}